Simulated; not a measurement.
{"series": "Co clusters on β-Si₃N₄(0001) with 6.0 Si–H and 6.0 NH per nm²", "what_changes": "the number of atoms", "about": "These values are gathered from the members' own records, and the series may have further members that aren't given here. A pair of members is compared in the methods that have both. The methods disagree on it if two put it in opposite orders, each by more than any stated margin, and it's otherwise too close to tell if one is within that margin. Signs are counted likewise. A percentage is null where the mean size is within the margin. Agreement between methods doesn't show that they're right.", "quantities": [{"quantity": "energy per atom over the bulk metal, in eV", "methods_and_checks": ["Slab DFT in our DFT code, on the lowest flat and heaped clusters that a search with learned potentials and DFT found. Each semilocal method relaxed those, and any hybrid's or VASP's values are single points. A positive binding is a gain. One that breaks or much stretches a bond of the slab counts as reacted, and is used only where no other was found, or where most clusters react. A cluster is heaped if an atom sits on top of others, or stands over 1.2 Å above one and clearly further from the slab, so an upright one counts. Any other is called flat, and can be tilted, puckered or even three-dimensional. Either may be a saddle. This method missed our own marks against measurements. In r²SCAN+rVV10, dimers' binding on metals had a median error of 47% (0.09 eV; always guessing the measured median gives 34%), too strong in 6 of 14, with the right sign in 10 of 11 changes over 0.1 eV. Lone atoms' binding, nearly all on metals, had a median error of 26% (0.53 eV; always guessing the measured median gives 15%), too strong in 21 of 26, with the right sign in 48 of 62 changes over 0.1 eV. Whether the flat cluster of six is the lower gave the observed wetting in 50 of 59 pairs, and wrongly said 'wets' in 9 and 'does not wet' in 0, while guessing that metals alone are wetted gets 50. No nitride, silica or passivated face was among these. The search can miss a form's lowest cluster, and the slab, its mesh or a sheet's cell can be too small. A search of twice the effort from another seed, on 25 random pairs whose surface mostly stays intact, ended over 0.1 eV lower for 8 of 129 structures and as much higher for 1 (by at most 1.2 eV, or 11% of that one's binding against free atoms). It found 6 forms that the first hadn't, and missed 3. With a denser mesh (and a metal one layer thicker) or a wider sheet, the binding per atom of 12 clusters of four against free atoms moved by at most 0.09 eV (2%). Heaped less flat moved by at most 0.11 eV (10% of its mean size), but for one case whose new search missed the lowest heap, by 2.0 eV."], "members": [{"member": "2 atoms", "note": "The surface reacts, and a lower structure may well have been missed.", "r²SCAN+rVV10": 2.5, "PBEsol": 2.31, "rev-vdW-DF2": 2.34}, {"member": "3 atoms", "note": "The surface reacts, and a lower structure may well have been missed.", "r²SCAN+rVV10": 1.95, "PBEsol": 1.77, "rev-vdW-DF2": 1.83}], "agreement": {"margin": 0.04, "all methods": {"on_each_member's_sign": {"agree": 2, "disagree": 0}, "on_each_pair's_order": {"agree": 1, "disagree": 0}}, "PBEsol against r²SCAN+rVV10": {"on_each_member's_sign": {"agree": 2, "disagree": 0}, "on_each_pair's_order": {"agree": 1, "disagree": 0}, "mean_difference": -0.185, "mean_absolute_difference_as_percent_of_the_mean_size": 8.3, "mean_absolute_difference_in_changes_between_members_as_percent_of_their_mean_size": 1.8}, "rev-vdW-DF2 against r²SCAN+rVV10": {"on_each_member's_sign": {"agree": 2, "disagree": 0}, "on_each_pair's_order": {"agree": 1, "disagree": 0}, "mean_difference": -0.14, "mean_absolute_difference_as_percent_of_the_mean_size": 6.3, "mean_absolute_difference_in_changes_between_members_as_percent_of_their_mean_size": 7.3}}}]}